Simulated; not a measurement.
{"formula": "Zr2TaIr3", "space_group": "Immm", "property": "Bader charges", "method": {"name": "r²SCAN, with Bader's analysis of the density", "program": "our DFT code", "known_error": "In our tests on over 100 crystals, our DFT code's and VASP's mean charges of an element differed by 0.01 e in the median, and by about 0.3 e at most, in perchlorates, where our DFT code's match a calculation with all the electrons."}, "notes": ["Sites are numbered by element in the order of the structure's list, and are given only where an element's atoms differ by 0.05 e or more.", "A Bader charge is not an oxidation state: in a salt it's usually smaller, and in an alloy it also counts how the atoms share the space.", "Our own script averages the atoms' charges, and gives any maximum of the density on a bond between two like atoms of a non-metal or metalloid to those atoms.", "Electrons between the atoms, as in an electride, count as an atom's unless the density has a maximum there.", "The values leave out spin–orbit coupling."], "structure": {"cell": {"a": 3.324, "b": 4.312, "c": 14.95}, "sites": [["Zr", "4i", 0, 0, 0.3237], ["Ta", "2b", 0, 0.5, 0.5], ["Ir", "2d", 0.5, 0, 0.5], ["Ir", "4i", 0, 0, 0.1381]], "relaxed_in": "r²SCAN", "starting_structure": "a guess, made by putting other elements into another crystal's structure, and relaxing or resizing it with learned potentials"}, "values": {"mean_charges_e": {"Zr": 1.77, "Ta": 1.63, "Ir": -1.72}, "charges_of_unlike_sites_e": {"Ir1": -1.35, "Ir2": -1.9}, "mean_basin_volumes_Å3": {"Zr": 13.1, "Ta": 12.2, "Ir": 22.9}}, "ground_state": {"method": "r²SCAN", "program": "our DFT code", "energy_above_hull_meV_per_atom": 0, "magnetic_order": "none"}, "run_times": {"this_property": ["Our DFT code, r²SCAN single point with Bader charges (6 atoms, 972 k-points): 21 s on 4 vCPUs (AMD EPYC)."]}}